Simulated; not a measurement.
{"material": "amorphous Si₇₉Mg₂₁ oxynitride with 20% N", "family": "silicate, aluminate and oxynitride glasses", "design": {"Al": 0, "Mg": 21, "Sr": 0, "La": 0, "Y": 0, "Sc": 0, "Ta": 0, "Ti": 0, "nitrogen": 20}, "nominal_atomic_percent": {"Si": 30.07, "Mg": 7.99, "O": 49.55, "N": 12.39}, "method": "One small cell of this glass, which a learned potential quenched from the melt. r²SCAN in the DFT code relaxed the atoms without spin, in a cell whose volume the potential had set, and HSE06 was run on the result. A gap lies between a cell's highest filled and lowest empty levels at Γ, so tail and defect states count. The formation energy is from the elements' crystals and O₂ and N₂ molecules, with no correction. The quench is many orders of magnitude faster than any real melt's, and the glass has no hydrogen or pores, so a deposited film may be denser or lighter. This composition may crystallise, unmix or lose nitrogen when it is really melted.", "check_against_measurements": "None of these values has been checked against measurements.", "atoms_in_the_cell": {"Mg": 6, "N": 10, "O": 41, "Si": 25}, "shows_crystalline_order": false, "formation_energy_ev_per_atom": -2.513, "r2scan_gap_ev": 3.794, "hse06_gap_ev": 4.749, "relaxation": {"converged": true, "steps": 5, "energy_change_ev": -0.098, "largest_force_left_ev_per_angstrom": 0.053}, "structure_from_the_learned_potential": {"cubic_cell_side_angstrom": 10.241, "positions_angstrom": {"Mg": [[1.539, 3.607, 5.276], [10.069, 5.887, 1.004], [9.006, 3.078, 2.876], [0.448, 1.991, 7.274], [8.063, 6.146, 3.639], [2.43, 5.302, 3.203]], "N": [[3.951, 9.437, 1.654], [7.559, 6.665, 9.336], [4.658, 2.368, 8.294], [8.589, 8.241, 7.134], [5.895, 4.837, 9.436], [9.888, 0.449, 6.155], [4.313, 5.071, 7.171], [7.119, 4.717, 6.766], [4.944, 2.934, 5.539], [2.98, 3.241, 3.633]], "O": [[6.512, 5.958, 1.798], [9.781, 6.713, 2.78], [8.397, 4.35, 4.301], [6.903, 0.958, 9.084], [5.529, 3.71, 2.85], [0.539, 2.769, 3.507], [2.37, 2.342, 6.645], [2.012, 2.47, 1.19], [10.188, 7.234, 9.39], [4.115, 0.307, 6.45], [2.101, 0.621, 3.077], [0.95, 8.764, 7.569], [9.313, 9.239, 2.673], [4.899, 1.255, 3.319], [7.912, 2.325, 5.943], [1.972, 6.296, 7.94], [2.275, 5.504, 5.318], [3.326, 4.239, 9.781], [5.685, 5.473, 4.585], [3.765, 9.097, 4.317], [10.012, 3.699, 6.358], [5.711, 8.434, 6.333], [0.834, 3.664, 9.446], [1.567, 5.091, 1.352], [3.374, 7.728, 6.441], [7.356, 10.066, 5.513], [8.414, 1.225, 3.674], [8.453, 0.992, 1.132], [7.62, 7.607, 4.658], [0.15, 8.268, 4.994], [1.625, 8.325, 2.84], [4.022, 6.073, 2.596], [9.42, 1.767, 9.213], [8.669, 9.313, 9.634], [8.601, 4.184, 8.773], [6.641, 9.871, 2.27], [9.188, 3.886, 1.039], [4.534, 9.9, 9.274], [5.255, 1.432, 0.731], [2.505, 8.23, 9.733], [5.028, 7.459, 0.045]], "Si": [[3.973, 1.948, 6.693], [5.521, 4.556, 5.986], [8.324, 0.645, 9.773], [4.581, 2.771, 3.84], [6.159, 6.295, 0.138], [2.993, 6.14, 6.644], [10.036, 9.027, 6.422], [1.998, 3.887, 0.362], [5.191, 0.38, 1.989], [9.51, 3.356, 9.787], [5.359, 5.343, 2.935], [4.238, 8.999, 5.881], [7.306, 5.103, 8.455], [2.85, 9.407, 2.999], [8.453, 3.866, 5.873], [0.076, 8.144, 3.369], [3.976, 8.725, 0.056], [8.681, 7.879, 8.823], [8.488, 0.942, 5.363], [8.179, 0.113, 2.48], [4.509, 4.115, 8.684], [7.289, 8.482, 5.92], [1.419, 7.641, 8.655], [1.905, 2.226, 2.827], [5.286, 1.127, 9.357]]}}, "structure_relaxed_by_dft": {"cubic_cell_side_angstrom": 10.241, "positions_angstrom": {"Mg": [[1.561, 3.599, 5.267], [10.1, 5.894, 1.011], [9.007, 3.068, 2.882], [0.475, 1.981, 7.242], [8.081, 6.128, 3.637], [2.463, 5.323, 3.211]], "N": [[3.933, 9.461, 1.642], [7.559, 6.675, 9.338], [4.655, 2.358, 8.302], [8.584, 8.247, 7.122], [5.9, 4.842, 9.438], [9.85, 0.463, 6.166], [4.299, 5.049, 7.172], [7.123, 4.718, 6.762], [4.953, 2.931, 5.533], [2.994, 3.247, 3.629]], "O": [[6.543, 5.95, 1.822], [9.79, 6.721, 2.782], [8.406, 4.34, 4.307], [6.909, 0.955, 9.088], [5.556, 3.698, 2.853], [0.54, 2.78, 3.498], [2.39, 2.336, 6.64], [2.008, 2.473, 1.189], [10.198, 7.252, 9.38], [4.111, 0.295, 6.449], [2.097, 0.629, 3.095], [0.96, 8.783, 7.56], [9.286, 9.241, 2.7], [4.881, 1.24, 3.318], [7.863, 2.323, 5.943], [1.951, 6.288, 7.929], [2.292, 5.502, 5.311], [3.329, 4.237, 9.783], [5.651, 5.473, 4.592], [3.749, 9.087, 4.318], [10.008, 3.673, 6.348], [5.705, 8.399, 6.315], [0.827, 3.697, 9.456], [1.583, 5.099, 1.358], [3.357, 7.729, 6.454], [7.333, 10.036, 5.46], [8.395, 1.245, 3.676], [8.449, 0.998, 1.15], [7.62, 7.576, 4.649], [0.143, 8.279, 4.997], [1.612, 8.338, 2.836], [4.048, 6.044, 2.538], [9.409, 1.786, 9.235], [8.667, 9.327, 9.63], [8.606, 4.213, 8.788], [6.627, 9.868, 2.274], [9.198, 3.903, 1.054], [4.573, 9.88, 9.284], [5.267, 1.44, 0.732], [2.52, 8.228, 9.711], [5.035, 7.454, 0.067]], "Si": [[3.986, 1.94, 6.687], [5.52, 4.549, 5.981], [8.322, 0.656, 9.794], [4.59, 2.768, 3.834], [6.168, 6.295, 0.159], [2.986, 6.134, 6.64], [10.031, 9.043, 6.42], [1.996, 3.887, 0.373], [5.189, 0.389, 1.986], [9.512, 3.371, 9.8], [5.367, 5.323, 2.935], [4.241, 8.982, 5.879], [7.302, 5.109, 8.448], [2.84, 9.422, 3.005], [8.452, 3.841, 5.874], [0.068, 8.156, 3.378], [3.983, 8.721, 0.063], [8.68, 7.893, 8.809], [8.444, 0.941, 5.371], [8.158, 0.12, 2.5], [4.506, 4.112, 8.686], [7.275, 8.462, 5.893], [1.429, 7.65, 8.632], [1.909, 2.237, 2.832], [5.296, 1.122, 9.365]]}}, "run_times": ["a learned potential's quench at 7 K/ps in LAMMPS, 4 melts to a run, 4 runs (402 atoms): 4,638 to 5,157 s each on 4 vCPUs (AMD EPYC).", "a learned potential's quench of 6 small cells in LAMMPS (79 atoms): 313 s on 4 vCPUs (AMD EPYC).", "r²SCAN relaxation, 6 runs (79 to 82 atoms): 26 to 75 s each on 16 vCPUs (AMD EPYC, Intel Xeon).", "r²SCAN single point, 6 runs (79 to 82 atoms): 7 to 19 s each on 16 vCPUs (AMD EPYC, Intel Xeon).", "HSE06 single point, 6 runs (79 to 82 atoms): 20 to 53 s each on 16 vCPUs (AMD EPYC, Intel Xeon)."]}